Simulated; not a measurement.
{"formula": "LaPdF7", "space_group": "P2_1/c", "property": "elastic stiffness", "method": {"name": "r²SCAN, from the stresses under strains of about 1% with the atoms relaxed, at 0 K", "program": "dft", "known_error": "In our tests of r²SCAN on semiconductors and insulators without moments, the bulk modulus was typically 6% from the measured one (167 crystals), and the shear modulus 4%, mostly too high (57)."}, "notes": ["The constants are the independent ones, in Voigt's notation, with x along a and y in the plane of a and b.", "The first three moduli are a polycrystal's, as Hill's means of Reuss's and Voigt's bounds, and they give the sound speeds and the Debye temperature. The hydrostatic bulk modulus is a single crystal's, in the limit of zero pressure. The minimum conductivity is Cahill's estimate of what vibrations alone would carry in the same solid fully disordered, at high temperature, and isn't the crystal's.", "An elastically stable crystal can still have unstable vibrations.", "The remaining notes are on the crystal's structure and ground state.", "In our tests on compounds of Rh, Ir, Pd, Pt or Au with oxygen or a halogen, the gap in r²SCAN was typically 30 to 50% narrower than HSE06's, which may itself be too wide."], "caution": "Some of these results are doubtful; see the notes after them.", "values": {"bulk_modulus_GPa": 41.7, "shear_modulus_GPa": 23.2, "young_modulus_GPa": 58.6, "poisson_ratio": 0.27, "elastically_stable": true, "elastic_constants_GPa": {"C11": 87.6, "C12": 26.5, "C13": 40.4, "C22": 43.8, "C23": 32.1, "C33": 73.4, "C44": 44.4, "C55": 35.9, "C66": 28.5, "C15": 19.3, "C25": -11.1, "C35": 4.2, "C46": -17.8}, "density_g_per_cm3": 4.52, "hydrostatic_bulk_modulus_GPa": 38.6, "bulk_modulus_bounds_GPa": [38.6, 44.8], "shear_modulus_bounds_GPa": [17.5, 28.8], "universal_anisotropy_index": 3.4, "bulk_over_shear_modulus": 1.8, "young_moduli_along_x_y_z_GPa": [48.3, 21.1, 42.8], "linear_compressibilities_along_x_y_z_per_TPa": [3.16, 19.7, 3.03], "longitudinal_sound_speed_km_per_s": 4.01, "transverse_sound_speed_km_per_s": 2.26, "mean_sound_speed_km_per_s": 2.52, "debye_temperature_K": 301, "minimum_lattice_thermal_conductivity_W_per_m_K": 0.77}, "structure": {"cell": {"a": 9.208, "b": 5.572, "c": 12.336, "beta": 118.45}, "sites": [["La", "4e", 0.1903, 0.2375, 0.2635], ["Pd", "4e", 0.2736, 0.7439, 0.0421], ["F", "4e", 0.0379, 0.7432, 0.9531], ["F", "4e", 0.0379, 0.6121, 0.7291], ["F", "4e", 0.2619, 0.5674, 0.1707], ["F", "4e", 0.2796, 0.05, 0.4641], ["F", "4e", 0.2725, 0.0341, 0.1241], ["F", "4e", 0.2894, 0.5764, 0.4162], ["F", "4e", 0.4906, 0.2353, 0.3652]], "relaxed_in": "r²SCAN", "starting_structure": "a guess, made by putting other elements into another crystal's structure, and relaxing or resizing it with learned potentials"}, "ground_state": {"method": "r²SCAN", "program": "dft", "energy_above_hull_meV_per_atom": 0, "magnetic_order": "none"}, "notes_on_the_results": {"notes": ["The crystal is so anisotropic that its polycrystal's shear modulus, and what follows from that, is only a rough guide."]}, "run_times": {"this_property": ["r²SCAN relaxation in a fixed cell for the elastic constants, 9 runs (36 atoms, 36 k-points): from 13 s (3 steps) to 71 s (6 steps) on 16 vCPUs, summing to 6.9 min."]}}